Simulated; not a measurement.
{"formula": "Cs3NiH5", "space_group": "P4/mbm", "property": "orbital make-up of the electronic states", "method": {"name": "r²SCAN, with Löwdin's projections of the states", "program": "our DFT code", "known_error": "In our tests on 61 crystals, our DFT code and VASP agreed within 0.05 eV on a centre and 1 point on a share nine times in ten, but another choice of orbitals often changes a share by 10 to 60% of itself, and typically moves a centre by 0.1 eV, or by 0.3 for an early metal's d and 0.7 for a metal's p."}, "notes": ["Our DFT code projects the states on free atoms' orbitals, made orthogonal by Löwdin's method, and our own script averages over energy, so counts and shares are approximate.", "A shell's centre is the mean energy of the middle 80% of its filled states, over all its element's atoms, and its marks are the means around their 10% and 90% points. Its count includes its share of the bonds, so a formally empty shell has one too.", "Energies are from the valence-band top, and states are counted down to −12 eV, or −17 for Cs 5p. A shell may have gaps between its marks, so its centre is a mean and needn't be a level. Weight in a distant band can pull a mark far out, and the centre too.", "The shares of the highest filled and the lowest empty state are means over any states that are degenerate with them. Those within 0.3 eV can differ, since a flatter band nearby can outweigh that state.", "The empty d shell of Cs isn't projected on, so the other atoms' shares take in part of that weight.", "These states are calculated without spin–orbit coupling, which would split Cs 5p.", "The remaining notes are on the crystal's structure and ground state.", "The gap in r²SCAN is typically 20 to 30% too narrow, by our tests."], "caution": "Some of these results are doubtful; see the notes after them.", "values": {"filled_shells": {"Cs 5p": {"electrons_per_atom": 6.0, "centre_eV": -9.18, "lower_mark_eV": -9.7, "upper_mark_eV": -8.7}, "Ni 3d": {"electrons_per_atom": 8.9, "centre_eV": -0.7, "lower_mark_eV": -3.0, "upper_mark_eV": -0.1}, "H 1s": {"electrons_per_atom": 1.5, "centre_eV": -2.68, "lower_mark_eV": -5.4, "upper_mark_eV": -1.3}}, "shares_within_0.3_eV_of_the_valence_band_top_percent": {"Ni 3d": 86, "H 1s": 1, "the rest": 13}, "shares_within_0.3_eV_of_the_conduction_band_bottom_percent": {"H 1s": 8, "Ni 3d": 3, "the rest": 89}, "shares_of_the_highest_filled_state_percent": {"Ni 3d": 88, "H 1s": 1, "the rest": 11}, "shares_of_the_lowest_empty_state_percent": {"H 1s": 11, "the rest": 89}}, "structure": {"cell": {"a": 8.05, "c": 6.176}, "sites": [["Cs", "2a", 0, 0, 0], ["Cs", "4h", 0.1817, 0.6817, 0.5], ["Ni", "2d", 0, 0.5, 0], ["H", "2b", 0, 0, 0.5], ["H", "8k", 0.4042, 0.9042, 0.1739]], "relaxed_in": "r²SCAN", "starting_structure": "a guess, made by putting other elements into a known structure and scaling its cell"}, "ground_state": {"method": "r²SCAN", "program": "our DFT code", "energy_above_hull_meV_per_atom": 13, "magnetic_order": "none"}, "notes_on_the_results": {"notes": ["The highest energy at which Cs 5p holds most of the states is −8.63 eV, and the next band begins 3.15 eV above that.", "The rest of the states lies in shells that aren't named, such as most elements' outer s, or in no orbital, as between the atoms. At the conduction-band bottom it is so large that the named shells are a poor description. Most metals' empty p shells aren't projected on, so their neighbours' counts and shares take in part of that weight."]}, "run_times": {"this_property": ["Our DFT code, r²SCAN single point with density of states (18 atoms, 36 k-points, 441-point k-mesh for the density of states): 16 s on 16 vCPUs (Intel Xeon)."]}}